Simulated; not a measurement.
{"series": "Core-level shifts of Si in zinc-blende InP", "what_changes": "its site, its partner and the charge", "about": "These values are gathered from the members' own records, and the series may have further members that aren't given here. A pair of members is compared in the methods that have both. The methods disagree on it if two put it in opposite orders, each by more than any stated margin, and it's otherwise too close to tell if one is within that margin. Signs are counted likewise. A percentage is null where the mean size is within the margin. Agreement between methods doesn't show that they're right.", "quantities": [{"quantity": "its Si 2p shift, against the line of Si_In(+1) in the same crystal, in eV", "methods_and_checks": ["Each is a ΔSCF shift in VASP, with a whole core hole, on r²SCAN's structure in a cell of 216 sites, and is positive for a higher binding energy. A small v is a vacancy. This method missed its lab check: r²SCAN's shifts of hosts' atoms were a mean 56% off those measured for the same bonds at surfaces, at interfaces and in films, mostly too large at charged defects and too small at neutral ones, and its shifts of guests were 89% off. That of Si–H in silicon had the wrong sign, and no metal's line was checked. In our tests on a few gas molecules, the frozen core of this PAW file for Si made Si 2p shifts about 10% larger than all-electron ΔSCF's in PySCF with bonds to F or Cl, and about 20% with bonds to O. With one k-point, atoms that should be alike beside a deep defect in silicon can differ in their places and shifts, and the most shifted of them is the one given. This host's narrow gap probably gives it the same error."], "members": [{"member": "Be_In–Si_In(0)", "note": "The Si has 4 P at 2.30 to 2.31 Å.", "r²SCAN": -0.27, "HSE06": -0.28, "PBEsol": -0.26}, {"member": "C_P–Si_In(0)", "note": "The Si has 1 C at 1.87 Å and 3 P at 2.35 Å.", "r²SCAN": -0.42, "HSE06": -0.41, "PBEsol": -0.38}, {"member": "Cd_In–Si_In(0)", "note": "The Si has 4 P at 2.26 to 2.30 Å.", "HSE06": -0.3, "PBEsol": -0.28}, {"member": "Mg_In–Si_In(0)", "note": "The Si has 4 P at 2.27 to 2.30 Å.", "r²SCAN": -0.28, "HSE06": -0.29, "PBEsol": -0.26}, {"member": "N_P–Si_In(+1)", "note": "The Si has 1 N at 1.79 Å and 3 P at 2.34 Å.", "r²SCAN": 0.19, "HSE06": 0.21, "PBEsol": 0.17}, {"member": "O_P–Si_In(+2)", "note": "The Si has 1 O at 1.63 Å and 3 P at 2.30 to 2.35 Å.", "HSE06": 0.3}, {"member": "O_P–Si_In(0)", "note": "The Si has 1 O at 1.62 Å and 3 P at 2.28 to 2.37 Å.", "r²SCAN": -0.24, "HSE06": -0.26, "PBEsol": -0.27}, {"member": "P_In–Si_In(+1)", "note": "The Si has 4 P at 2.20 to 2.31 Å.", "r²SCAN": -0.51, "HSE06": -0.53, "PBEsol": -0.46}, {"member": "Si_In–H_i(0)", "note": "The Si has 1 H at 1.53 Å and 4 P at 2.30 to 2.82 Å.", "r²SCAN": -0.71, "HSE06": -0.71, "PBEsol": -0.69}, {"member": "Si_In–v_In(-2)", "note": "The Si has 4 P at 2.23 to 2.31 Å.", "r²SCAN": -0.93, "HSE06": -0.95, "PBEsol": -0.87}, {"member": "Si_In–v_P(0)", "note": "The Si has 3 P at 2.34 to 2.35 Å.", "r²SCAN": -1.66, "HSE06": -1.68, "PBEsol": -1.45}, {"member": "Si_P(-1)", "note": "The Si has 4 In at 2.53 Å.", "r²SCAN": -3.42, "HSE06": -3.45, "PBEsol": -3.04}]}]}